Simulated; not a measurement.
{"title": "Ordered monolayers of R–SH (R = octyl) on bare tetragonal W₂N(001), of the β-Mo₂N type, with an N-rich top layer", "method": "Plane-wave PAW DFT in VASP 6.6.1, at 0 K with no vibrations. rev-vdW-DF2 relaxed the structures, and r²SCAN+rVV10, optB88-vdW and BEEF-vdW are single points on those. The three vdW-DFs use VASP's recommended PAW datasets at 500 eV, and r²SCAN+rVV10 harder ones at 600 eV. The single points have real-space projectors, a dipole correction and on a metal a finer mesh of k-points than the relaxations. Smearing is Gaussian, of 0.15 eV on a metal and otherwise 0.03, and energies are extrapolated to none. At each density, rigid molecules with extended chains were packed from random starts, the learned potential PET-MAD-S with D3 relaxed and varied the best of those, and DFT relaxed the lowest few. The free molecule is the lowest of up to four conformers, with its chain extended.", "known_errors": "This kind of calculation missed our marks against measured monolayers, each of which was compared at its measured density, or else at the one with the lowest energy per molecule. For 33 layers the change of work function was off by 0.5 to 0.6 eV (69 to 87%, by the functional), mostly too negative, which is about as poor as guessing one value. Only 8 of those were measured from a clean face, and there rev-vdW-DF2 was off by 0.4 eV (56%). The tilts of 22 were off by 23° (109%), mostly too large. The thicknesses of 13 were off by 18%, and the densities of 18 by 19%, both mostly too small. The energies are unchecked. A second, harder search of 55 random layers found a packing over 0.1 eV lower for 3 of them, by up to 0.3 eV (16%). It moved their changes of work function, which depend strongly on the packing, by about 0.14 eV (12%) on average, and by up to 1.6 eV. Finer k-points moved 16 layers' energies by at most 0.02 eV (0.3% on average). The layer is a perfect crystal with at most three molecules in its cell, on a flat face. So small a cell can space the heads unevenly, which overstates a layer's crowding. A real layer has disordered chains, domains and pinholes, and may rebuild the face, as thiolates do on Cu, Ag and Au by binding adatoms. The search started from the stated form of the head, with acidic protons free to move, so another form may be lower. No barrier to forming the layer, or to its falling apart, was calculated. The energies leave out the entropy that a gas loses on binding, and any solvent, so they don't by themselves say which density forms. ", "face": {"name": "bare tetragonal W₂N(001), of the β-Mo₂N type, with an N-rich top layer", "made": "The slab was cut from the bulk crystal, with 4 atomic layers. The lowest 2 are held at the bulk's places. A wide search with a learned potential then found this form, in which the second layer's N have moved up into the top one. In rev-vdW-DF2, in our DFT code and a larger cell, it's 2.9 eV per nm² lower than the relaxed cut. It keeps the lattice constants of r²SCAN+rVV10, and was relaxed again in each layer's own cell.", "caveat": "This ordered crystal is a model of the cubic phase, whose N atoms are disordered. In r²SCAN+rVV10 this slab can have weak magnetic moments, which may be an artefact of the functional. The values here are with no spin. A layer may bind the face as it was cut so much more strongly as to undo this form, which the search didn't try."}, "molecule": {"formula": "C₈H₁₈S", "smiles": "SCCCCCCCC", "R": "octyl"}, "equation": "R–SH → RS* + ½ H₂", "notation": "* marks what is on the face, and a negative energy is downhill from the clean face and the gas. A tilt is from the face's normal, and the thickness runs from the clean face's highest atom to each molecule's highest, both other than H, and is averaged over the cell's molecules. The change of work function is that of the vacuum level over the face, against that under the slab.", "layers": [{"molecules_per_nm²": 5.46, "area_per_molecule_Å²": 18.3, "molecules_in_the_cell": 1, "k_points": "10×10", "energy_of_the_equation_per_molecule_eV": {"rev-vdW-DF2": -2.46, "r²SCAN+rVV10": -2.6, "optB88-vdW": -2.73, "BEEF-vdW": -1.91}, "energy_per_area_in_rev-vdW-DF2_eV_per_nm²": -13.4, "change_of_work_function_eV": {"rev-vdW-DF2": -0.24, "r²SCAN+rVV10": 0.01, "optB88-vdW": -0.18, "BEEF-vdW": -0.09}, "work_function_of_the_clean_slab_eV": {"rev-vdW-DF2": 4.0, "r²SCAN+rVV10": 3.64, "optB88-vdW": 4.0, "BEEF-vdW": 3.95}, "tilt_of_each_tail_degrees": [23], "thickness_Å": 11.4, "gauche_bonds_within_the_cell's_tails": 0, "each_molecule's_bonds_to_the_face_Å": ["S–W 2.56, S–W 2.61"], "packings_relaxed_with_the_potential": 50, "DFT's_other_packings_above_it_eV_per_molecule": [0.0, 0.01]}, {"molecules_per_nm²": 3.64, "area_per_molecule_Å²": 27.5, "molecules_in_the_cell": 2, "k_points": "5×7", "energy_of_the_equation_per_molecule_eV": {"rev-vdW-DF2": -2.43, "r²SCAN+rVV10": -2.57, "optB88-vdW": -2.67, "BEEF-vdW": -1.94}, "energy_per_area_in_rev-vdW-DF2_eV_per_nm²": -8.8, "change_of_work_function_eV": {"rev-vdW-DF2": -0.22, "r²SCAN+rVV10": -0.03, "optB88-vdW": -0.17, "BEEF-vdW": -0.11}, "work_function_of_the_clean_slab_eV": {"rev-vdW-DF2": 4.01, "r²SCAN+rVV10": 3.65, "optB88-vdW": 4.02, "BEEF-vdW": 3.97}, "tilt_of_each_tail_degrees": [54, 50], "thickness_Å": 8.4, "gauche_bonds_within_the_cell's_tails": 0, "each_molecule's_bonds_to_the_face_Å": ["S–W 2.53, S–W 2.67", "S–W 2.57, S–W 2.63"], "packings_relaxed_with_the_potential": 80, "DFT's_other_packings_above_it_eV_per_molecule": [0.06, 0.16]}], "between_the_densities": {"molecules_per_nm²_with_the_lowest_energy_per_molecule": {"rev-vdW-DF2": 5.46, "r²SCAN+rVV10": 5.46, "optB88-vdW": 5.46, "BEEF-vdW": 3.64}, "one_density_is_within_0.05_eV_of_the_lowest_in_every_method": true, "energy_of_each_added_molecule_eV": {"from 3.64 to 5.46 per nm²": {"rev-vdW-DF2": -2.5, "r²SCAN+rVV10": -2.7, "optB88-vdW": -2.8, "BEEF-vdW": -1.9}}, "note": "An added molecule's energy is a small difference between two layers, which magnifies their errors several times."}, "structure_of_one_layer": {"molecules_per_nm²": 5.46, "cell_Å": [[3.026, -3.026, 0.0], [3.026, 3.026, 0.0], [0.0, 0.0, 36.0]], "atoms_Å": ["W 3.03 -0.00 1.00 held", "N 1.51 -1.51 1.14 held", "W 0.00 0.00 1.29 held", "W 1.51 1.51 2.96 held", "N 3.03 0.00 3.10 held", "W 1.51 -1.51 3.25 held", "W -0.00 -0.03 5.08", "W 3.03 -0.02 5.16", "W 4.73 1.49 7.09", "W 4.39 -1.54 7.07", "N 0.02 -0.20 7.13", "N 3.06 0.15 7.24", "S 3.02 -1.80 9.28", "C 2.98 -0.36 10.41", "C 3.89 -0.62 11.60", "C 3.76 0.46 12.69", "C 4.62 0.16 13.92", "C 4.47 1.19 15.04", "C 5.32 0.88 16.28", "C 5.13 1.89 17.41", "C 5.96 1.58 18.66", "H 1.93 -0.25 10.72", "H 3.27 0.55 9.86", "H 4.93 -0.68 11.26", "H 3.64 -1.60 12.05", "H 2.70 0.54 13.00", "H 4.04 1.44 12.27", "H 5.69 0.09 13.62", "H 4.36 -0.84 14.31", "H 4.75 2.19 14.65", "H 3.41 1.26 15.33", "H 5.05 -0.13 16.65", "H 6.38 0.83 15.99", "H 4.07 1.94 17.68", "H 5.40 2.90 17.03", "H 7.04 1.55 18.43", "H 5.80 2.34 19.44", "H 5.68 0.60 19.08"]}, "run_times": ["rev-vdW-DF2 relaxation of a molecule in VASP, with the learned potential PET-MAD-S choosing the steps, 2 runs (27 atoms): 268 to 273 s each on 32 vCPUs (AMD EPYC).", "single points of a molecule in VASP, in rev-vdW-DF2, optB88-vdW, BEEF-vdW (27 atoms): 271 s on 32 vCPUs (AMD EPYC).", "single points of a molecule in VASP, in r²SCAN+rVV10 (27 atoms): 659 s on 32 vCPUs (AMD EPYC).", "rev-vdW-DF2 relaxation of a molecule in VASP, with the learned potential PET-MAD-S choosing the steps (2 atoms): 160 s on 8 vCPUs (AMD EPYC).", "single points of a molecule in VASP, in rev-vdW-DF2, optB88-vdW, BEEF-vdW (2 atoms): 206 s on 8 vCPUs (AMD EPYC).", "single points of a molecule in VASP, in r²SCAN+rVV10 (2 atoms): 183 s on 8 vCPUs (AMD EPYC).", "search over packings with the learned potential PET-MAD-S and D3 (38 atoms): 141 s on 16 vCPUs (AMD EPYC).", "rev-vdW-DF2 relaxation in VASP, with the learned potential PET-MAD-S choosing the steps, 7 runs (12 to 38 atoms): 402 to 6,359 s each on 16 vCPUs (AMD EPYC, Intel Xeon).", "single points in VASP, in rev-vdW-DF2, optB88-vdW, BEEF-vdW, 3 runs (12 to 38 atoms): 748 to 2,963 s each on 16 vCPUs (AMD EPYC, Intel Xeon).", "single points in VASP, in r²SCAN+rVV10, 4 runs (12 to 88 atoms): 1,068 to 4,777 s each on 32 vCPUs (AMD EPYC).", "single points in VASP, in rev-vdW-DF2, with spin (38 atoms): 364 s on 16 vCPUs (Intel Xeon).", "search over packings with the learned potential PET-MAD-S and D3 (88 atoms): 455 s on 32 vCPUs (AMD EPYC).", "rev-vdW-DF2 relaxation in VASP, with the learned potential PET-MAD-S choosing the steps, 3 runs (88 atoms): 2,308 to 3,459 s each on 32 vCPUs (AMD EPYC, Intel Xeon).", "single points in VASP, in rev-vdW-DF2, optB88-vdW, BEEF-vdW (88 atoms): 2,920 s on 32 vCPUs (Intel Xeon).", "single points in VASP, in rev-vdW-DF2, with spin (88 atoms): 1,066 s on 32 vCPUs (AMD EPYC)."]}